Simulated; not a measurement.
{"series": "Grain boundaries in TiC (rock salt): the misorientation of the (310) twin, on other planes through [001]", "what_changes": "the plane's inclination to (310)", "about": "These values are gathered from the members' own records, and the series may have further members that aren't given here. A pair of members is compared in the methods that have both. The methods disagree on it if two put it in opposite orders, each by more than any stated margin, and it's otherwise too close to tell if one is within that margin. Signs are counted likewise. A percentage is null where the mean size is within the margin. Agreement between methods doesn't show that they're right.", "quantities": [{"quantity": "the boundary's energy, in J/m²", "methods_and_checks": [{"for": ["0.0°, Σ5 (310)[001] symmetric tilt boundary"], "about": "DFT at 0 K in the DFT code, on the lowest form that a search with potentials found, but for any that was set aside. r²SCAN relaxed it, and PBEsol and RPBE are single points, scaled to their own bulk volumes. The boundary has the crystal's own composition. The parted faces keep the boundary's repeat, with no larger reconstruction, and may keep part of the boundary. A larger repeat or a further search may find a weaker cut. Our energies of conducting compounds' boundaries have no lab check, as we found no usable measurement."}, {"for": ["45°, Σ5 (210)[001] symmetric tilt boundary"], "about": "DFT at 0 K in the DFT code, on the lowest form that a search with potentials found, but for any that was set aside. r²SCAN relaxed it, and PBEsol and RPBE are single points, scaled to their own bulk volumes. The boundary has the crystal's own composition. The parted faces keep the boundary's repeat, or a small multiple of it, with no larger reconstruction, and may keep part of the boundary. A larger repeat or a further search may find a weaker cut. Our energies of conducting compounds' boundaries have no lab check, as we found no usable measurement."}], "members": [{"member": "0.0°, Σ5 (310)[001] symmetric tilt boundary", "r²SCAN": 2.71, "PBEsol": 2.625, "RPBE": 2.312}, {"member": "45°, Σ5 (210)[001] symmetric tilt boundary", "r²SCAN": 2.34, "PBEsol": 2.184, "RPBE": 2.033}], "agreement": {"margin": 0.02, "all methods": {"on_each_member's_sign": {"agree": 2, "disagree": 0}, "on_each_pair's_order": {"agree": 1, "disagree": 0}}, "PBEsol against r²SCAN": {"on_each_member's_sign": {"agree": 2, "disagree": 0}, "on_each_pair's_order": {"agree": 1, "disagree": 0}, "mean_difference": -0.12, "mean_absolute_difference_as_percent_of_the_mean_size": 4.8, "mean_absolute_difference_in_changes_between_members_as_percent_of_their_mean_size": 19.2}, "RPBE against r²SCAN": {"on_each_member's_sign": {"agree": 2, "disagree": 0}, "on_each_pair's_order": {"agree": 1, "disagree": 0}, "mean_difference": -0.353, "mean_absolute_difference_as_percent_of_the_mean_size": 14.0, "mean_absolute_difference_in_changes_between_members_as_percent_of_their_mean_size": 24.6}}}, {"quantity": "the work of separation, in J/m²", "methods_and_checks": [{"for": ["0.0°, Σ5 (310)[001] symmetric tilt boundary"], "about": "DFT at 0 K in the DFT code, on the lowest form that a search with potentials found, but for any that was set aside. r²SCAN relaxed it, and PBEsol and RPBE are single points, scaled to their own bulk volumes. The boundary has the crystal's own composition. The parted faces keep the boundary's repeat, with no larger reconstruction, and may keep part of the boundary. A larger repeat or a further search may find a weaker cut. Our energies of conducting compounds' boundaries have no lab check, as we found no usable measurement."}, {"for": ["45°, Σ5 (210)[001] symmetric tilt boundary"], "about": "DFT at 0 K in the DFT code, on the lowest form that a search with potentials found, but for any that was set aside. r²SCAN relaxed it, and PBEsol and RPBE are single points, scaled to their own bulk volumes. The boundary has the crystal's own composition. The parted faces keep the boundary's repeat, or a small multiple of it, with no larger reconstruction, and may keep part of the boundary. A larger repeat or a further search may find a weaker cut. Our energies of conducting compounds' boundaries have no lab check, as we found no usable measurement."}], "members": [{"member": "0.0°, Σ5 (310)[001] symmetric tilt boundary", "r²SCAN": 2.42, "PBEsol": 2.67, "RPBE": 1.84}, {"member": "45°, Σ5 (210)[001] symmetric tilt boundary", "r²SCAN": 3.13, "PBEsol": 3.5, "RPBE": 2.42}], "agreement": {"margin": 0.04, "all methods": {"on_each_member's_sign": {"agree": 2, "disagree": 0}, "on_each_pair's_order": {"agree": 1, "disagree": 0}}, "PBEsol against r²SCAN": {"on_each_member's_sign": {"agree": 2, "disagree": 0}, "on_each_pair's_order": {"agree": 1, "disagree": 0}, "mean_difference": 0.31, "mean_absolute_difference_as_percent_of_the_mean_size": 11.2, "mean_absolute_difference_in_changes_between_members_as_percent_of_their_mean_size": 16.9}, "RPBE against r²SCAN": {"on_each_member's_sign": {"agree": 2, "disagree": 0}, "on_each_pair's_order": {"agree": 1, "disagree": 0}, "mean_difference": -0.645, "mean_absolute_difference_as_percent_of_the_mean_size": 23.2, "mean_absolute_difference_in_changes_between_members_as_percent_of_their_mean_size": 18.3}}}, {"quantity": "the excess volume, in Å³/Å²", "methods_and_checks": [{"for": ["0.0°, Σ5 (310)[001] symmetric tilt boundary"], "about": "DFT at 0 K in the DFT code, on the lowest form that a search with potentials found, but for any that was set aside. r²SCAN relaxed it, and PBEsol and RPBE are single points, scaled to their own bulk volumes. The boundary has the crystal's own composition. The parted faces keep the boundary's repeat, with no larger reconstruction, and may keep part of the boundary. A larger repeat or a further search may find a weaker cut. Our energies of conducting compounds' boundaries have no lab check, as we found no usable measurement."}, {"for": ["45°, Σ5 (210)[001] symmetric tilt boundary"], "about": "DFT at 0 K in the DFT code, on the lowest form that a search with potentials found, but for any that was set aside. r²SCAN relaxed it, and PBEsol and RPBE are single points, scaled to their own bulk volumes. The boundary has the crystal's own composition. The parted faces keep the boundary's repeat, or a small multiple of it, with no larger reconstruction, and may keep part of the boundary. A larger repeat or a further search may find a weaker cut. Our energies of conducting compounds' boundaries have no lab check, as we found no usable measurement."}], "members": [{"member": "0.0°, Σ5 (310)[001] symmetric tilt boundary", "r²SCAN": 0.51}, {"member": "45°, Σ5 (210)[001] symmetric tilt boundary", "r²SCAN": 0.08}]}]}